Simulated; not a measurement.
{"film": "amorphous In–Ga oxide (In:Ga = 2:1)", "defect": "an oxygen vacancy", "series": "Oxygen vacancies in amorphous In–Ga oxide (In:Ga = 2:1), from site to site", "method": "Plane-wave PAW DFT in our DFT code, at the one k-point (¼, ¼, ¼) and at the film's own fixed lattice. r²SCAN found the structures, with the middle of a smooth cutoff at 330 eV in the searches and then at 540 eV. HSE06, DD-PBE0 and HISS are single points at those structures, at 510 eV. DD-PBE0 has 1/ε∞ = 0.259 of exact exchange, by the film's calculated ε∞, and HISS is a double range-separated hybrid. An even number of electrons was relaxed without spin, and then tested for a lower magnetic state in r²SCAN, but in the hybrids only at saddles with a narrow gap. \"HSE06, relaxed\" is no single point, but has each structure converged again in HSE06. At each charge DFT relaxed starting structures about the site, and for a full shell that stayed there a learned potential proposed more. The lowest form at the site was taken, which needn't be the lowest in the cell. Where hops were searched, it then settled, step by step, into any lower minimum that it reaches with its electrons kept, either over less than 0.2 eV or, if that minimum is no hop away, by a way no higher than its lowest hop. Values are for the settled form unless they say otherwise. A vacancy lies at that O site of the perfect film which is left over when all O are matched to those by the least movement, so it can move while trapped electrons stay on some of the same metals. An ionised one often settles at another site, and its main level then includes that move. Annealing, which wasn't done, would let an ionised one find lower sites and the glass close up further about it, and so raise its levels. A hop moves an O or H by over 1.5 Å to another site, or changes what an H is bonded to. It keeps any trapped electrons at every minimum and saddle on its way, and in r²SCAN has a barrier back of at least 0.15 eV. Its barrier is r²SCAN's highest saddle over the start, with no zero-point energy or correction for images. Where it has several, those within 0.1 eV of that one were tested too, and some lower ones, as where its prefactor is large. Its rate adds the waiting time over any of them that lengthens the wait by a quarter or more in some method. An untested one may still be the slowest. A rate is along that one way, and counts no time in any minimum but the start. A hop's end may fall further. A single hop may be undone, so these aren't the activation energies of diffusion. Climbing-image nudged elastic bands (NEBs) ran towards the likeliest neighbouring minima. A saddle was sought at each hump, and any that converged was relaxed down both sides, until saddles, or NEBs with no hump, joined the two ends, or a few rounds had run. The lowest hops found are given, with each sort of end in turn. Rates are from harmonic transition-state theory with quantum modes and no thermal expansion, times Skodje and Truhlar's tunnelling factor for a parabolic barrier. A prefactor is one saddle's rate divided by exp(−barrier/kT), so it includes the zero-point energy, which the barrier leaves out. Every method's rate has r²SCAN's prefactor, in which any other mode within 15 cm⁻¹ of zero counts as 15. The modes are the whole cell's, at the lower cutoff. Structures and charges are r²SCAN's. In, Ga and Zn count as bonded to O within 2.65, 2.35 and 2.5 Å, and to H within 2.45, 2.2 and 2.25. A bond to O is broken or made if it passes that by 0.15 Å on both sides. Coordinates are in Å from the O, the vacant site, the H or the middle of two H.", "film's_making": "The film is modelled by 8 cubic, periodic and stoichiometric cells of 180 atoms, with no surface and no hydrogen of their own. A learned potential cooled each from a melt, at 10 K/ps from 1,900 to 700 K, at no pressure. r²SCAN relaxed the cells to zero pressure, though a cube keeps a shear stress of about 1 GPa, and aged them: it put a vacancy (neutral, and +2) or a proton at each O, or a hydride beside each metal atom, relaxed, undid that and relaxed again, and kept any form that was over 0.04 eV lower with no O–O or metal–metal bond. A wider search can still find lower ones. A sputtered or ALD film isn't made so, and its structure may differ.", "known_errors": "At 34 sites r²SCAN's search was repeated with twice the effort and another seed. Of their 50 lowest barriers, 37 stayed within 0.05 eV. The rest moved by a median of 24%, and three several-fold, mostly as the defect began in another form. At the full cutoff and with opposite finite differences, 12 hops' r²SCAN prefactors moved by 0.08 of a decade (root mean square; 20%), but the harmonic approximation itself wasn't tested. Converged again in cells eight times as large, in r²SCAN at the lower cutoff, 61 barriers moved by 0.10 eV (root mean square; 12% of their mean), and most where the defect rearranges the film widely. Nine more had saddles whose filled level lay over r²SCAN's conduction edge or within 0.3 eV of it, and at least four of those ionised. Even with their electrons kept at the defect, the nine fell by 25% on average (17% in HSE06 at those structures), and two by over 75%. At the same structures, 31 r²SCAN barriers differed in VASP by 0.05 eV (root mean square; 6%). Against the RPA at the same structures, 36 barriers of defects with H were on average 12% lower in r²SCAN, and 7 to 8% in HSE06 and DD-PBE0, while HISS's scattered by 12%. For 24 of bare vacancies, the root mean square difference was 5% in HSE06 and DD-PBE0, 10% in r²SCAN and 14% in HISS. ", "lab_check": "We found no measured barrier or rate that is known to be this defect's, so these values are unchecked. Models of films' anneals and transistors' drift that were built on like calculations have missed their tests against measurements.", "cell": {"atoms": "In48 Ga24 O108", "side_Å": 13.2, "film's_density_g/cm³": 6.44}, "site": "cell 5, site 170 (InGa2), an O that was chosen at random, apart from its cell's others", "charges": [{"charge": "+2", "start": {"vacant_O_site_in_the_perfect_film,_which_isn't_the_chosen_one": {"its_metals_(and_how_many_O_each_has)": "Ga at 1.83 Å (5 O), Ga at 1.88 Å (5 O), In at 2.15 Å (6 O)", "Bader_charge_e": -1.3, "electron's_potential_energy_over_the_mean_at_O_eV": 0.54}}, "search": "21 relaxations at neighbouring places, 52 NEBs and 56 saddles, after pooling with another search in this cell", "hops": [{"hop": "the vacancy moves", "saddles_on_the_way": 3, "film's_change": {"furthest_move": "O by 2.41 Å", "move_over_0.5_Å": "10 O, 1 In and 1 Ga", "bonds_broken": "8 In–O", "bonds_made": "5 In–O and 2 Ga–O"}, "saddle": {"its_unstable_mode_moves_most": "O", "moving_O's_metals": "Ga at 1.88 Å (4 O), In at 2.04 Å (5 O), In at 2.17 Å (6 O)", "atoms_within_3.5_Å_of_the_moving_O_xyz": "O 0.00 0.00 0.00; Ga 1.42 1.06 -0.60; In -1.41 -1.24 -0.79; In -0.45 0.85 1.95; O 1.59 1.53 1.18; O 0.11 -1.30 -2.41; In 1.42 -1.86 1.69; O -2.02 1.82 1.08; O 2.45 -1.82 -0.05; O 0.00 -0.98 2.91; O -0.48 -3.09 -0.15; O -2.90 -1.05 0.70; O 1.10 2.69 -1.53; O 2.54 0.48 -2.02; In 1.23 -2.88 -1.46", "imaginary_wavenumber_cm⁻¹": 101}, "end": {"metals_about_the_emptied_site": "In2Ga"}, "end_over_the_start_eV": {"r²SCAN": 0.6, "HSE06": 0.71, "DD-PBE0": 0.73, "HISS": 0.96, "HSE06, relaxed": 0.71}, "barrier_eV": {"r²SCAN": 0.97, "HSE06": 0.99, "DD-PBE0": 1.0, "HISS": 1.12, "HSE06, relaxed": 1.0}, "barrier's_range_across_methods": {"eV": 0.15, "percent_of_their_mean": 15}, "zero-point_change_eV": -0.05, "rates": {"100 °C": {"prefactor_THz": 200.0, "log10_of_the_rate_per_second": {"r²SCAN": 1.3, "HSE06": 0.9, "DD-PBE0": 0.8, "HISS": -0.8, "HSE06, relaxed": 0.8}, "range_in_decades": 2.0}, "250 °C": {"prefactor_THz": 180.0, "log10_of_the_rate_per_second": {"r²SCAN": 5.0, "HSE06": 4.7, "DD-PBE0": 4.6, "HISS": 3.5, "HSE06, relaxed": 4.6}, "range_in_decades": 1.5}, "400 °C": {"prefactor_THz": 170.0, "log10_of_the_rate_per_second": {"r²SCAN": 7.0, "HSE06": 6.8, "DD-PBE0": 6.7, "HISS": 5.9, "HSE06, relaxed": 6.7}, "range_in_decades": 1.1}}}, {"hop": "the vacancy moves", "saddles_on_the_way": 3, "film's_change": {"furthest_move": "O by 2.49 Å", "move_over_0.5_Å": "7 O, 3 Ga and 4 In", "bonds_broken": "8 In–O and 3 Ga–O", "bonds_made": "6 In–O and 4 Ga–O"}, "saddle": {"its_unstable_mode_moves_most": "O", "moving_O's_metals": "Ga at 1.83 Å (5 O), In at 2.03 Å (5 O)", "atoms_within_3.5_Å_of_the_moving_O_xyz": "O 0.00 0.00 0.00; Ga 0.67 0.87 1.47; In 0.11 -1.20 -1.64; O -0.24 -0.25 2.75; Ga -2.71 -0.95 0.06; O -1.90 -1.84 -1.34; O 0.99 -2.70 1.07; O 1.12 1.70 -2.43; O 1.85 2.40 0.95; O -0.40 2.39 2.16; O 2.20 -0.98 -2.20; O -1.55 2.76 -0.87; Ga 0.32 -1.97 2.72; O -2.98 0.06 1.62", "imaginary_wavenumber_cm⁻¹": 70}, "end": {"metals_about_the_emptied_site": "In2Ga"}, "end_over_the_start_eV": {"r²SCAN": 0.74, "HSE06": 0.79, "DD-PBE0": 0.81, "HISS": 1.0, "HSE06, relaxed": 0.79}, "barrier_eV": {"r²SCAN": 1.07, "HSE06": 1.09, "DD-PBE0": 1.11, "HISS": 1.25, "HSE06, relaxed": 1.1}, "barrier's_range_across_methods": {"eV": 0.19, "percent_of_their_mean": 16}, "zero-point_change_eV": -0.08, "rates": {"100 °C": {"prefactor_THz": 880.0, "log10_of_the_rate_per_second": {"r²SCAN": 0.5, "HSE06": 0.2, "DD-PBE0": -0.1, "HISS": -2.0, "HSE06, relaxed": 0.0}, "range_in_decades": 2.5}, "250 °C": {"prefactor_THz": 690.0, "log10_of_the_rate_per_second": {"r²SCAN": 4.6, "HSE06": 4.3, "DD-PBE0": 4.1, "HISS": 2.8, "HSE06, relaxed": 4.2}, "range_in_decades": 1.8}, "400 °C": {"prefactor_THz": 620.0, "log10_of_the_rate_per_second": {"r²SCAN": 6.8, "HSE06": 6.6, "DD-PBE0": 6.5, "HISS": 5.4, "HSE06, relaxed": 6.5}, "range_in_decades": 1.4}}}, {"hop": "the vacancy moves", "saddles_on_the_way": 3, "film's_change": {"furthest_move": "O by 2.32 Å", "move_over_0.5_Å": "7 O and 1 In", "bonds_broken": "9 In–O and 1 Ga–O", "bonds_made": "7 In–O and 2 Ga–O"}, "saddle": {"its_unstable_mode_moves_most": "O", "moving_O's_metals": "In at 2.06 Å (5 O), In at 2.12 Å (6 O), In at 2.38 Å (6 O), In at 2.58 Å (6 O)", "atoms_within_3.5_Å_of_the_moving_O_xyz": "O 0.00 0.00 0.00; In 1.63 0.48 -1.16; In -0.05 -0.57 2.04; In -2.31 0.56 0.03; O -1.82 -1.47 1.00; In -0.90 -2.31 -0.73; O 0.18 1.16 -2.49; O 1.27 1.31 2.23; O -1.35 2.54 -0.21; In 0.35 2.80 0.94; O 0.96 -2.99 0.02; O -2.55 0.21 -2.01; O 1.93 -1.41 2.36; O 3.36 0.84 -0.07", "imaginary_wavenumber_cm⁻¹": 78}, "end": {"metals_about_the_emptied_site": "In4"}, "end_over_the_start_eV": {"r²SCAN": 0.14, "HSE06": 0.14, "DD-PBE0": 0.15, "HISS": 0.23, "HSE06, relaxed": 0.14}, "barrier_eV": {"r²SCAN": 1.12, "HSE06": 1.22, "DD-PBE0": 1.23, "HISS": 1.38, "HSE06, relaxed": 1.17}, "barrier's_range_across_methods": {"eV": 0.25, "percent_of_their_mean": 21}, "zero-point_change_eV": -0.04, "other_saddles_that_slow_it": [{"over_r²SCAN's_highest_eV": {"r²SCAN": -0.23, "HSE06": -0.33, "DD-PBE0": -0.33, "HISS": -0.44}, "imaginary_wavenumber_cm⁻¹": 125, "zero-point_change_eV": -0.01, "prefactor_THz": {"100 °C": 11.0, "250 °C": 12.0, "400 °C": 12.0}}], "rates": {"100 °C": {"prefactor_THz": 380.0, "log10_of_the_rate_per_second": {"r²SCAN": -0.6, "HSE06": -1.8, "DD-PBE0": -2.0, "HISS": -4.0, "HSE06, relaxed": -1.2}, "range_in_decades": 3.4}, "250 °C": {"prefactor_THz": 360.0, "log10_of_the_rate_per_second": {"r²SCAN": 3.7, "HSE06": 2.8, "DD-PBE0": 2.7, "HISS": 1.3, "HSE06, relaxed": 3.3}, "range_in_decades": 2.4}, "400 °C": {"prefactor_THz": 350.0, "log10_of_the_rate_per_second": {"r²SCAN": 6.0, "HSE06": 5.4, "DD-PBE0": 5.3, "HISS": 4.2, "HSE06, relaxed": 5.7}, "range_in_decades": 1.7}}, "notes": ["Its rates count the other saddle given too, while the barrier and the prefactor beside them are those of r²SCAN's highest alone. A height over it is from single points at both saddles, as the search left them, with spin tested only at a narrow gap. Relaxed HSE06 takes HSE06's."]}]}, {"charge": "0", "start": {"vacant_O_site_in_the_perfect_film": {"its_metals_(and_how_many_O_each_has)": "Ga at 1.92 Å (5 O), Ga at 1.94 Å (4 O), In at 2.06 Å (5 O)", "Bader_charge_e": -1.29, "electron's_potential_energy_over_the_mean_at_O_eV": -0.23}, "trapped_electrons": {"of_the_highest_filled_level": "In with 3 O has 25% (and gains 0.72 e), Ga with 4 O has 15% (and gains 0.43 e)", "closest_of_those_metals": "In–Ga at 2.86 Å, against 3.46 in the perfect film"}}, "search": "15 relaxations at neighbouring places, 14 NEBs and 17 saddles", "ionising": "It can give electrons to the conduction band. In r²SCAN the lowest such way found has its top 0.30 eV over the start. That is only an upper bound, and has no rate, since the band lies well over its true edge at this k-point. That way is lower than any hop that was found at this charge, so in r²SCAN it would probably ionise first.", "hops": [{"hop": "the vacancy moves", "saddles_on_the_way": 2, "film's_change": {"furthest_move": "O by 2.45 Å", "move_over_0.5_Å": "5 O, 3 In and 1 Ga", "bonds_broken": "3 In–O and 1 Ga–O", "bonds_made": "4 In–O and 2 Ga–O"}, "saddle": {"its_unstable_mode_moves_most": "O", "moving_O's_metals": "Ga at 1.90 Å (4 O), Ga at 2.14 Å (5 O), In at 2.25 Å (5 O)", "atoms_within_3.5_Å_of_the_moving_O_xyz": "O 0.00 0.00 0.00; Ga 0.86 -1.43 0.91; Ga -1.61 1.23 0.72; In 1.02 1.86 -0.75; O -2.71 0.29 -0.54; O 1.96 -0.42 1.95; Ga -2.13 -0.64 -2.05; O -2.32 -0.08 2.02; O -0.24 -2.57 1.88; O -0.67 -1.32 -3.10; O 2.38 2.44 0.78", "imaginary_wavenumber_cm⁻¹": 120}, "end": {"trapped_electrons": {"of_the_highest_filled_level": "Ga with 3 O has 25% (and gains 0.67 e), In with 5 O has 16% (and gains 0.45 e)", "closest_of_those_metals": "Ga–In at 2.79 Å, against 3.28 in the perfect film"}, "metals_about_the_emptied_site": "In2Ga"}, "end_over_the_start_eV": {"r²SCAN": 1.15, "HSE06": 1.21, "DD-PBE0": 1.22, "HISS": 1.36, "HSE06, relaxed": 1.2}, "barrier_eV": {"r²SCAN": 1.84, "HSE06": 2.16, "DD-PBE0": 2.27, "HISS": 2.85, "HSE06, relaxed": 2.15}, "barrier's_range_across_methods": {"eV": 1.01, "percent_of_their_mean": 45}, "zero-point_change_eV": -0.12, "rates": {"100 °C": {"prefactor_THz": 1100.0, "log10_of_the_rate_per_second": {"DD-PBE0": -15.6}}, "250 °C": {"prefactor_THz": 730.0, "log10_of_the_rate_per_second": {"DD-PBE0": -7.0}}, "400 °C": {"prefactor_THz": 610.0, "log10_of_the_rate_per_second": {"DD-PBE0": -2.2}}}, "notes": ["At the saddle, in r²SCAN, HSE06, HISS and relaxed HSE06, the highest filled level lies over the conduction edge or within 0.3 eV of it, so in a larger cell the band may take its electrons."]}], "notes": ["Its first way out only rearranged the O about it, while its electrons stayed on the same two metals. The search went on past such minima, and counted them as its own site."]}], "note_on_the_runs": "A run of rough relaxations has up to four, with the time of all and the steps of the longest.", "run_times": ["rough r²SCAN relaxations of a search, in our DFT code, 11 runs (179 atoms): 252 to 602 s each on 8 vCPUs (AMD EPYC).", "rough r²SCAN bands, with their saddles and descents, in our DFT code, 65 runs (179 atoms): 78 to 1,919 s each on 8 vCPUs (AMD EPYC, AMD EPYC 9755, Intel Xeon).", "a rough r²SCAN saddle and its descents, in our DFT code, 2 runs (179 atoms): 452 to 498 s each on 4 vCPUs (AMD EPYC, AMD EPYC 9755).", "r²SCAN saddle search and single point, in our DFT code, 4 runs (179 atoms): 214 to 397 s each on 8 vCPUs (AMD EPYC, Intel Xeon).", "single points in HSE06, DD-PBE0, HISS, with the search for lower states, in our DFT code, 5 runs (179 atoms): 776 to 1,209 s each on 16 vCPUs (AMD EPYC, Intel Xeon).", "HSE06 saddle search and single point, in our DFT code, 3 runs (179 atoms): 732 to 1,418 s each on 16 vCPUs (AMD EPYC).", "r²SCAN relaxation and single point, in our DFT code, 3 runs (179 atoms): 183 to 381 s each on 8 vCPUs (AMD EPYC, Intel Xeon).", "single points in HSE06, DD-PBE0, HISS, with the search for lower states, in our DFT code, 3 runs (179 atoms): 50 to 123 s each on one H100.", "HSE06 relaxation and single point, in our DFT code, 2 runs (179 atoms): 23 to 24 s each on one H100.", "the whole cell's rough r²SCAN force constants, by finite differences, in our DFT code, 4 runs (179 atoms): 200 to 273 s each on one H100.", "the whole cell's rough r²SCAN force constants, by finite differences, in our DFT code, 4 runs (179 atoms): 16,644 to 45,903 s each on 4 vCPUs (AMD EPYC, Intel Xeon).", "HSE06 relaxation and single point, in our DFT code, 2 runs (179 atoms): 700 to 1,094 s each on 16 vCPUs (Intel Xeon).", "rough r²SCAN bands, with their saddles and descents, in our DFT code (179 atoms): 19 s on one H100.", "r²SCAN saddle search and single point, in our DFT code (179 atoms): 22 s on one H100.", "HSE06 saddle search and single point, in our DFT code (179 atoms): 45 s on one H100.", "r²SCAN relaxation and single point, in our DFT code (179 atoms): 17 s on one H100.", "single points in r²SCAN, HSE06, DD-PBE0, HISS, with the search for lower states, in our DFT code, 4 runs (179 atoms): 41 to 55 s each on one H100."]}